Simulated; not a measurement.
{"series": "Adsorption of the compounds SiX4 on hydroxylated wurtzite ZnO(10-10), with 3.0 terminal OH, 3.0 bridging OH and 3.0 H₂O per nm², beyond DFT", "what_changes": "the ligands", "about": "These values are gathered from the members' own records, and the series may have further members that aren't given here. A pair of members is compared in the methods that have both. The methods disagree on it if two put it in opposite orders, each by more than any stated margin, and it's otherwise too close to tell if one is within that margin. Signs are counted likewise. A percentage is null where the mean size is within the margin. Agreement between methods doesn't show that they're right.", "quantities": [{"quantity": "adsorption energy, in eV", "methods_and_checks": ["Plane-wave PAW DFT, with one adsorbate in a periodic slab's cell. A learned potential proposed the poses, r²SCAN+rVV10 relaxed the best, and the other functionals took its lowest structure, which they relaxed again on metals and left as it was elsewhere, so another form may be lower in them. Each value is for the lowest structure found in which the adsorbate stays whole, counted from the clean slab and the free adsorbate, and is negative for binding. A member that reacted in every start, or in effect in its lowest structure, is missing. Reactions weren't searched for and no barrier was calculated, so a member with no remark on a lower product may be only metastable too. Members can also differ in their cell, as each one's coverage shows, and unlike surfaces in their slab's thickness and in how fully they're ended. The methods beyond DFT are single points on r²SCAN+rVV10's structures. The RPA takes the whole slab and PBEsol's orbitals, and rSE adds renormalised single excitations. A CCSD(T)-corrected value is RPA+rSE's on the slab, or failing that r²SCAN+rVV10's, plus CCSD(T)'s difference from it on a capped cluster."], "members": [{"member": "SiH4", "note": "0.7 per nm²; no bond to the surface; in r²SCAN+rVV10 its class is unchecked against measurements; in RPA+rSE its class is unchecked against measurements", "RPA+rSE": -0.28, "RPA": -0.17, "r²SCAN+rVV10": -0.32, "rev-vdW-DF2": -0.25, "RPBE-D3": -0.32, "HSE06-D3": -0.34, "ωB97M-V": -0.32}, {"member": "SiCl4", "note": "0.7 per nm²; Si bonded to the surface's O at 1.75 Å, hydrogen-bonded, with 1 Si–Cl bond much stretched, with 1 O–H bond of the slab opened; the search also met a lower product of a reaction, at -1.76 eV in r²SCAN+rVV10; in r²SCAN+rVV10 its class is unchecked against measurements; its own record has a doubt; in RPA+rSE its class is unchecked against measurements; a value beyond DFT has a doubt", "RPA+rSE": -0.76, "RPA": -0.27, "r²SCAN+rVV10": -0.87, "rev-vdW-DF2": -0.37, "RPBE-D3": -0.18, "HSE06-D3": -0.86, "ωB97M-V": -0.94}], "agreement": {"margin": 0.05, "all methods": {"on_each_member's_sign": {"agree": 2, "disagree": 0}, "on_each_pair's_order": {"agree": 0, "disagree": 1}}, "RPA against RPA+rSE": {"on_each_member's_sign": {"agree": 2, "disagree": 0}, "on_each_pair's_order": {"agree": 1, "disagree": 0}, "mean_difference": 0.3, "mean_absolute_difference_as_percent_of_the_mean_size": 57.7, "mean_absolute_difference_in_changes_between_members_as_percent_of_their_mean_size": 79.2}, "r²SCAN+rVV10 against RPA+rSE": {"on_each_member's_sign": {"agree": 2, "disagree": 0}, "on_each_pair's_order": {"agree": 1, "disagree": 0}, "mean_difference": -0.075, "mean_absolute_difference_as_percent_of_the_mean_size": 14.4, "mean_absolute_difference_in_changes_between_members_as_percent_of_their_mean_size": 14.6}, "rev-vdW-DF2 against RPA+rSE": {"on_each_member's_sign": {"agree": 2, "disagree": 0}, "on_each_pair's_order": {"agree": 1, "disagree": 0}, "mean_difference": 0.21, "mean_absolute_difference_as_percent_of_the_mean_size": 40.4, "mean_absolute_difference_in_changes_between_members_as_percent_of_their_mean_size": 75.0}, "RPBE-D3 against RPA+rSE": {"on_each_member's_sign": {"agree": 2, "disagree": 0}, "on_each_pair's_order": {"agree": 0, "disagree": 1}, "mean_difference": 0.27, "mean_absolute_difference_as_percent_of_the_mean_size": 59.6, "mean_absolute_difference_in_changes_between_members_as_percent_of_their_mean_size": 129.2}, "HSE06-D3 against RPA+rSE": {"on_each_member's_sign": {"agree": 2, "disagree": 0}, "on_each_pair's_order": {"agree": 1, "disagree": 0}, "mean_difference": -0.08, "mean_absolute_difference_as_percent_of_the_mean_size": 15.4, "mean_absolute_difference_in_changes_between_members_as_percent_of_their_mean_size": 8.3}, "ωB97M-V against RPA+rSE": {"on_each_member's_sign": {"agree": 2, "disagree": 0}, "on_each_pair's_order": {"agree": 1, "disagree": 0}, "mean_difference": -0.11, "mean_absolute_difference_as_percent_of_the_mean_size": 21.2, "mean_absolute_difference_in_changes_between_members_as_percent_of_their_mean_size": 29.2}}}]}